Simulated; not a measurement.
{"material": "P4/nmm BiOF(001) on F-43m CuBr(100)", "family": "junctions of semiconductors and insulators", "design": {"substrate": "CuBr", "film": "BiOF", "fit": 1}, "method": "One abrupt interface between two stoichiometric slabs in vacuum, at 0 K, with the film strained to the substrate. Indices are on the axes of each space group's standard setting. Each crystal was relaxed beforehand in r²SCAN+rVV10 in VASP. The learned potential PET-MAD ranked its faces and endings, and with D3 chose the arrangement, and but for magnetic metals and some other magnets set the film's thinning and inner displacements and each slab's far face, which DFT holds as they are. r²SCAN+rVV10 in our DFT code (PAW, 480 eV, dipole correction) relaxed up to 6 Å on each side of the interface, and the same atoms of each slab alone, for up to three pairs of endings. The values are those of the pair with the highest work of separation less the cost of its two cuts, which is the potential's less what the bare slabs gain in DFT. Band edges are those of the unstrained bulk crystals in HSE06, plus any spin–orbit shift, lined up by the atoms' potentials in each slab's middle, and followed to the interface along any field there. The spin–orbit shifts of BiOF are HSE06's own, on that build. They're how far the whole zone's edges move, against the mean potential, when the coupling is turned on. The spin–orbit shifts of CuBr are from r²SCAN in VASP.", "check_against_measurements": {"summary": "The valence offsets were compared with published measurements on 103 pairs, whatever face was measured, and the conduction offsets on 40, many of them derived from measured gaps. They were 0.91 and 0.93 eV off (root mean square). Half of the valence offsets were within 0.38 eV, but 19 missed by over 1 eV, and the worst by 3.9 eV. Sorted afterwards, those with a face that is said to be made neutral by a partly filled plane, or with a warning of a field, did no better than predicting no change, and those with a gap of over 6 eV were about 1.2 eV off. The work and the dipole are unchecked. About a fifth of the library was added after this comparison: most of its magnets, ordered alloys and semimetals, every crystal of over 24 atoms, and those with Pr, Nd or a noble gas.", "properties": {"valence offset": {"bar": "missed, with a mean error in a change of 0.92 eV, against a bar of 0.35 and 1.76 for predicting no change", "least_change_taken_as_resolved": "0.95 eV"}, "conduction offset": {"bar": "missed, with a mean error in a change of 0.70 eV, against a bar of 0.35 and 1.42 for predicting no change", "least_change_taken_as_resolved": "0.95 eV"}}}, "known_limit": "Our DFT code often warns that a k-mesh, which is shifted off Γ, lacks the crystal's symmetry. For 107 bulk crystals with that warning, the HSE06 gaps were within 0.1 eV of VASP's. Its effect on the slabs is untested.", "warnings": ["Nothing tests how far the two crystals would react in time, or whether this interface could be grown. Other faces, endings or oxygen contents can give very different values."], "caution": "Some of these results are doubtful; see the notes after them.", "substrate": {"formula": "CuBr", "space_group": "F-43m", "lattice_lengths_A": [5.624, 5.624, 5.624], "face": "(100)", "cells_in_the_ending": 2, "outer_planes_before_relaxing": "Cu, Br₂ at 1.4 Å, Cu₂ at 2.8 Å", "on_the_relaxed_bare_face": "each element's outermost atom lies at a depth of 0.0 Å for Br and 0.3 Å for Cu", "hse06_gap_eV": 2.19, "r2scan_rvv10_gap_without_spin_orbit_coupling_eV": 0.88, "spin_orbit_coupling_included": true, "bare_ionisation_energy_eV": 5.7, "bare_electron_affinity_eV": 3.52}, "film": {"formula": "BiOF", "space_group": "P4/nmm", "lattice_lengths_A": [3.729, 3.729, 6.179], "face": "(001)", "cells_in_the_ending": 1, "outer_planes_before_relaxing": "F, Bi at 0.8 Å, O₂ at 2.1 Å", "on_the_relaxed_bare_face": "each element's outermost atom lies at a depth of 0.0 Å for F, 0.8 Å for Bi and 2.2 Å for O", "note": "The lattice lengths are the unstrained crystal's, and the bare levels the strained film's.", "hse06_gap_eV": 4.09, "r2scan_rvv10_gap_without_spin_orbit_coupling_eV": 3.78, "spin_orbit_coupling_included": true, "bare_ionisation_energy_eV": 7.51, "bare_electron_affinity_eV": 3.43}, "fit": "5 cells of BiOF(001) on 4 of CuBr(100), with [2-10] along [01-1], in 63.3 Å² and 154 atoms; the film is strained by −4.6% and −4.6% in the plane and +5.0% along its normal", "values": {"valence_offset_eV": -2.07, "conduction_offset_eV": -0.17, "work_of_separation_J_per_m2": 0.3, "shortest_distance_across_A": 2.29, "interface_dipole_eV": -0.26, "alignment": "staggered (type II), with the lower conduction edge in BiOF and the higher valence edge in CuBr"}, "standard_errors": {}, "definitions": {"valence_offset_eV": "The film's valence edge less the substrate's.", "conduction_offset_eV": "The film's conduction edge less the substrate's.", "work_of_separation_J_per_m2": "The energy to part the interface into two relaxed slabs, with the film still strained.", "shortest_distance_across_A": "The shortest distance between an atom of the substrate and one of the film.", "interface_dipole_eV": "How far joining raises the film's levels against the substrate's, from where a common vacuum level puts them."}, "search": ["the learned potential PET-MAD, with D3's dispersion, relaxed 32 placings of 2 pairs of endings, and has a work of separation of 0.34 J/m² for this one", "CuBr(100) is made neutral by a partly filled outer plane, and ends, before relaxing and in 2 cells of its face, in Cu, Br₂ at 1.4 Å, Cu₂ at 2.8 Å", "BiOF ends, before relaxing and in one cell of its face, in F, Bi at 0.8 Å, O₂ at 2.1 Å"], "other_endings": null, "bonding": "shortest distance across 2.29 Å (F–Cu, the film's atom first); contacts within 1.17 times their covalent radii and 0.7 Å of both atoms' shortest: none", "structure": {"cell_A": [[0.0, 7.953, 0.0], [-7.953, 0.0, 0.0], [0.0, 0.0, 53.76]], "symbols": "Cu Br Br Cu Cu Br Br Cu Cu Br Br Cu Cu Br Br Cu Cu Br Br Cu Cu Br Br Cu Cu Br Br Cu Cu Br Br Cu Cu Br Br Cu Cu Br Br Cu Cu Br Br Cu Cu Br Br Cu Cu Br Br Cu Cu Br Br Cu Cu Br Br Cu Cu Br Br Cu F Bi O O Bi F F Bi O O Bi F F Bi O O Bi F F Bi O O Bi F F Bi O O Bi F F Bi O O Bi F F Bi O O Bi F F Bi O O Bi F F Bi O O Bi F F Bi O O Bi F F Bi O O Bi F F Bi O O Bi F F Bi O O Bi F F Bi O O Bi F F Bi O O Bi F", "substrate_atoms": 64, "positions_from_the_learned_potential_A": [[-7.92, 7.93, 7.47], [-6.17, 3.98, 6.99], [-1.72, 3.98, 6.98], [-5.99, 1.98, 8.36], [-2.02, 2.01, 8.36], [-0.01, 1.99, 9.9], [-0.01, 5.96, 9.9], [-3.98, 3.98, 11.3], [-7.95, 3.98, 11.3], [-5.96, 3.98, 12.7], [-1.99, 3.98, 12.7], [-5.96, 1.99, 14.11], [-1.99, 1.99, 14.11], [-7.95, 1.99, 15.51], [-7.95, 5.96, 15.51], [-0.0, 0.0, 16.92], [0.0, 3.98, 16.92], [-5.96, 3.98, 18.32], [-1.99, 3.98, 18.32], [-1.99, 5.96, 19.73], [-1.99, 1.99, 19.73], [-0.0, 1.99, 21.14], [-0.0, 5.96, 21.14], [-7.95, 0.0, 22.54], [-0.01, 3.98, 22.58], [-5.99, 4.16, 23.97], [-2.01, 3.81, 23.92], [-6.27, 2.18, 25.34], [-5.62, 6.25, 25.46], [-0.28, 2.04, 26.72], [-7.72, 6.48, 26.73], [-0.28, 4.29, 27.16], [-3.95, 3.95, 7.47], [-2.19, 0.0, 6.99], [-5.7, 0.0, 6.98], [-2.01, 5.96, 8.36], [-5.99, 5.99, 8.36], [-3.99, 5.97, 9.9], [-3.99, 1.99, 9.9], [-7.95, 0.0, 11.3], [-3.98, 0.0, 11.3], [-1.99, 0.0, 12.7], [-5.96, 0.0, 12.7], [-1.99, 5.96, 14.11], [-5.96, 5.96, 14.11], [-3.98, 5.96, 15.51], [-3.98, 1.99, 15.51], [-3.98, 3.98, 16.92], [-3.98, 0.0, 16.92], [-1.99, 0.0, 18.32], [-5.96, 0.0, 18.32], [-5.96, 1.99, 19.73], [-5.96, 5.96, 19.73], [-3.98, 5.96, 21.14], [-3.98, 1.99, 21.14], [-4.02, 3.98, 22.57], [-3.95, 0.0, 22.54], [-1.98, 7.75, 23.92], [-5.96, 0.14, 23.9], [-1.66, 5.66, 25.48], [-2.3, 1.66, 25.4], [-3.74, 5.5, 26.79], [-4.26, 2.02, 26.74], [-3.83, 7.76, 26.63], [-6.15, 3.76, 46.78], [-5.36, 6.14, 45.95], [-6.95, 5.35, 44.6], [-4.56, 4.55, 44.6], [-6.16, 3.76, 43.24], [-5.35, 6.14, 42.36], [-6.14, 3.76, 40.34], [-5.34, 6.15, 39.47], [-6.94, 5.35, 38.11], [-4.55, 4.55, 38.11], [-6.14, 3.76, 36.75], [-5.34, 6.14, 35.88], [-6.13, 3.75, 33.85], [-5.36, 6.14, 32.99], [-6.94, 5.34, 31.61], [-4.55, 4.55, 31.63], [-6.12, 3.74, 30.28], [-5.38, 6.19, 29.47], [-2.97, 5.35, 46.78], [-2.18, 7.73, 45.95], [-3.77, 6.94, 44.6], [-1.38, 6.14, 44.6], [-2.98, 5.35, 43.24], [-2.17, 7.73, 42.36], [-2.96, 5.35, 40.34], [-2.16, 7.74, 39.47], [-3.76, 6.94, 38.11], [-1.37, 6.15, 38.11], [-2.96, 5.35, 36.75], [-2.16, 7.73, 35.88], [-2.96, 5.34, 33.85], [-2.16, 7.72, 32.98], [-3.76, 6.94, 31.63], [-1.37, 6.14, 31.62], [-2.97, 5.35, 30.27], [-2.19, 7.75, 29.41], [-4.56, 0.58, 46.78], [-3.77, 2.96, 45.95], [-5.36, 2.16, 44.6], [-2.97, 1.37, 44.6], [-4.57, 0.58, 43.24], [-3.76, 2.96, 42.36], [-4.55, 0.58, 40.34], [-3.75, 2.97, 39.47], [-5.35, 2.17, 38.11], [-2.96, 1.37, 38.11], [-4.55, 0.58, 36.75], [-3.75, 2.96, 35.88], [-4.55, 0.57, 33.86], [-3.75, 2.96, 32.98], [-5.34, 2.17, 31.63], [-2.96, 1.36, 31.64], [-4.56, 0.56, 30.26], [-3.71, 3.02, 29.52], [-1.38, 2.17, 46.78], [-0.59, 4.55, 45.95], [-2.18, 3.76, 44.6], [-7.75, 2.96, 44.6], [-1.38, 2.17, 43.24], [-0.58, 4.55, 42.36], [-1.37, 2.17, 40.34], [-0.57, 4.56, 39.47], [-2.17, 3.76, 38.11], [-7.73, 2.96, 38.11], [-1.37, 2.17, 36.75], [-0.57, 4.55, 35.88], [-1.36, 2.16, 33.85], [-0.57, 4.55, 32.97], [-2.16, 3.76, 31.62], [-7.73, 2.96, 31.6], [-1.39, 2.14, 30.26], [-0.62, 4.5, 29.29], [-7.74, 6.94, 46.78], [-6.95, 1.37, 45.95], [-0.59, 0.57, 44.6], [-6.15, 7.73, 44.6], [-7.75, 6.94, 43.24], [-6.94, 1.37, 42.36], [-7.73, 6.94, 40.34], [-6.93, 1.37, 39.47], [-0.58, 0.58, 38.11], [-6.14, 7.74, 38.11], [-7.73, 6.94, 36.75], [-6.93, 1.37, 35.88], [-7.72, 6.93, 33.85], [-6.94, 1.38, 32.98], [-0.58, 0.57, 31.63], [-6.14, 7.73, 31.64], [-7.72, 6.96, 30.26], [-6.87, 1.3, 29.48]], "relaxed_positions_A": [[-7.92, 7.93, 7.47], [-6.17, 3.98, 6.99], [-1.72, 3.98, 6.98], [-5.99, 1.98, 8.36], [-2.02, 2.01, 8.36], [-0.01, 1.99, 9.9], [-0.01, 5.96, 9.9], [-3.98, 3.98, 11.3], [-7.95, 3.98, 11.3], [-5.96, 3.98, 12.7], [-1.99, 3.98, 12.7], [-5.96, 1.99, 14.11], [-1.99, 1.99, 14.11], [-7.95, 1.99, 15.51], [-7.95, 5.96, 15.51], [0.0, 0.0, 16.92], [0.0, 3.98, 16.92], [-5.96, 3.98, 18.32], [-1.99, 3.98, 18.32], [-1.99, 5.96, 19.73], [-1.99, 1.99, 19.73], [0.0, 1.99, 21.14], [0.0, 5.96, 21.14], [-7.93, 0.0, 22.52], [-0.02, 3.98, 22.56], [-5.99, 4.16, 23.95], [-2.01, 3.78, 23.93], [-6.32, 2.23, 25.38], [-5.61, 6.22, 25.38], [-0.32, 1.96, 26.76], [-7.69, 6.41, 26.75], [-0.26, 4.21, 27.1], [-3.95, 3.95, 7.47], [-2.19, 0.0, 6.99], [-5.7, 0.0, 6.98], [-2.01, 5.96, 8.36], [-5.99, 5.99, 8.36], [-3.99, 5.97, 9.9], [-3.99, 1.99, 9.9], [-7.95, 0.0, 11.3], [-3.98, 0.0, 11.3], [-1.99, 0.0, 12.7], [-5.96, 0.0, 12.7], [-1.99, 5.96, 14.11], [-5.96, 5.96, 14.11], [-3.98, 5.96, 15.51], [-3.98, 1.99, 15.51], [-3.98, 3.98, 16.92], [-3.98, 0.0, 16.92], [-1.99, 0.0, 18.32], [-5.96, 0.0, 18.32], [-5.96, 1.99, 19.73], [-5.96, 5.96, 19.73], [-3.98, 5.96, 21.14], [-3.98, 1.99, 21.14], [-4.01, 3.98, 22.56], [-3.96, 0.01, 22.55], [-1.96, 7.72, 23.92], [-5.96, 0.17, 23.92], [-1.63, 5.66, 25.45], [-2.34, 1.66, 25.35], [-3.73, 5.54, 26.77], [-4.27, 2.05, 26.74], [-3.87, 7.78, 26.52], [-6.14, 3.76, 46.78], [-5.35, 6.14, 45.96], [-6.94, 5.35, 44.6], [-4.55, 4.55, 44.6], [-6.15, 3.76, 43.25], [-5.34, 6.14, 42.36], [-6.13, 3.76, 40.35], [-5.33, 6.15, 39.48], [-6.93, 5.35, 38.11], [-4.54, 4.56, 38.12], [-6.13, 3.76, 36.75], [-5.33, 6.14, 35.88], [-6.13, 3.76, 33.86], [-5.34, 6.14, 33.0], [-6.93, 5.34, 31.63], [-4.54, 4.56, 31.65], [-6.11, 3.75, 30.3], [-5.35, 6.19, 29.52], [-2.96, 5.35, 46.78], [-2.17, 7.73, 45.96], [-3.76, 6.94, 44.6], [-1.37, 6.14, 44.6], [-2.96, 5.35, 43.25], [-2.16, 7.73, 42.36], [-2.95, 5.35, 40.35], [-2.15, 7.74, 39.48], [-3.75, 6.94, 38.11], [-1.36, 6.15, 38.12], [-2.95, 5.35, 36.75], [-2.15, 7.73, 35.88], [-2.95, 5.35, 33.87], [-2.15, 7.73, 33.0], [-3.74, 6.94, 31.66], [-1.35, 6.14, 31.64], [-2.96, 5.35, 30.29], [-2.16, 7.75, 29.46], [-4.55, 0.58, 46.78], [-3.76, 2.96, 45.96], [-5.35, 2.17, 44.6], [-2.96, 1.37, 44.6], [-4.56, 0.58, 43.25], [-3.75, 2.96, 42.36], [-4.54, 0.58, 40.35], [-3.74, 2.97, 39.48], [-5.34, 2.17, 38.11], [-2.95, 1.37, 38.12], [-4.54, 0.58, 36.75], [-3.74, 2.96, 35.88], [-4.53, 0.57, 33.87], [-3.73, 2.96, 33.0], [-5.33, 2.17, 31.65], [-2.95, 1.37, 31.66], [-4.54, 0.57, 30.29], [-3.71, 3.01, 29.56], [-1.37, 2.17, 46.78], [-0.58, 4.55, 45.96], [-2.17, 3.76, 44.6], [-7.73, 2.96, 44.6], [-1.37, 2.17, 43.25], [-0.57, 4.55, 42.36], [-1.36, 2.17, 40.35], [-0.56, 4.56, 39.48], [-2.15, 3.76, 38.11], [-7.72, 2.96, 38.12], [-1.36, 2.17, 36.75], [-0.56, 4.55, 35.88], [-1.35, 2.17, 33.86], [-0.56, 4.55, 32.98], [-2.15, 3.76, 31.64], [-7.71, 2.96, 31.63], [-1.37, 2.15, 30.29], [-0.59, 4.49, 29.35], [-7.73, 6.94, 46.78], [-6.94, 1.37, 45.96], [-0.58, 0.57, 44.6], [-6.14, 7.73, 44.6], [-7.74, 6.94, 43.25], [-6.93, 1.37, 42.36], [-7.72, 6.94, 40.35], [-6.92, 1.38, 39.48], [-0.56, 0.58, 38.11], [-6.13, 7.74, 38.12], [-7.72, 6.94, 36.75], [-6.92, 1.37, 35.88], [-7.71, 6.93, 33.86], [-6.92, 1.38, 33.0], [-0.56, 0.58, 31.65], [-6.13, 7.74, 31.66], [-7.7, 6.96, 30.29], [-6.86, 1.32, 29.53]], "largest_force_eV_per_A": 0.062}, "notes_on_the_results": {"warnings": ["CuBr's bare levels, and so the dipole, are those of its partly filled plane, and may be far from a real surface's. So may the line-up, where the crystals hardly bond.", "In the slab of BiOF, the elements' potentials have shifted from the bulk's by amounts that differ by 0.49 eV, and their mean places its edges.", "The joined cell has rearranged, moving an atom of Cu in CuBr by 1.7 Å, and another search could end elsewhere.", "Alone, the slab of CuBr has rearranged, moving an atom of Cu by 1.7 Å. Its bare levels are that slab's, and the work is measured against it.", "The comparison with measurements had no search of the whole zone, and took every spin–orbit shift from r²SCAN, so it doesn't test how the edges of BiOF are found here."], "why_null": "Values of other_endings that aren't known to be sound are left out."}, "run_times": ["structure search with the learned potential PET-MAD and D3 (154 atoms): 742 s on 16 vCPUs (AMD EPYC).", "r²SCAN+rVV10 potentials and edges of a bulk crystal in our DFT code, 2 runs (2 to 6 atoms): 4 to 6 s each on 16 vCPUs (AMD EPYC).", "HSE06 band edges of a bulk crystal in our DFT code, 2 runs (2 to 6 atoms): 6 s each on 16 vCPUs (AMD EPYC).", "r²SCAN+rVV10 relaxation of a slab in our DFT code, 5 runs (64 to 154 atoms): 26 to 416 s each on 16 vCPUs (AMD EPYC, Intel Xeon).", "r²SCAN+rVV10 single point of a slab in our DFT code, 5 runs (64 to 154 atoms): 69 to 401 s each on 16 vCPUs (AMD EPYC, Intel Xeon).", "HSE06 band edges of CuBr, at listed points and over the zone, in our DFT code (2 atoms): 9 s on 16 vCPUs (AMD EPYC).", "HSE06 band edges of BiOF, at listed points and over the zone, in our DFT code (6 atoms): 12 s on 16 vCPUs (AMD EPYC).", "HSE06 band edges of BiOF over the zone, without and with spin–orbit coupling, each started from r²SCAN, in our DFT code (6 atoms): 38 s on 16 vCPUs (Intel Xeon)."]}